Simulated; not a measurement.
{"formula": "Ga4GeSe7", "space_group": "Pc", "property": "Bader charges", "method": {"name": "r²SCAN+rVV10, with Bader's analysis of the density", "program": "our DFT code", "known_error": "In our tests on over 100 crystals, our DFT code's and VASP's mean charges of an element differed by 0.01 e in the median, and by about 0.3 e at most, in perchlorates, where our DFT code's match a calculation with all the electrons."}, "notes": ["A Bader charge is not an oxidation state: in a salt it's usually smaller, and in an alloy it also counts how the atoms share the space.", "Our own script averages the atoms' charges, and gives any maximum of the density on a bond between two like atoms of a non-metal or metalloid to those atoms.", "The remaining notes are on the crystal's structure and ground state.", "The gap in r²SCAN+rVV10 is typically 20 to 30% too narrow, by our tests."], "structure": {"cell": {"a": 7.518, "b": 6.708, "c": 13.027, "beta": 107.5}, "sites": [["Ga", "2a", 0, 0.0736, 0], ["Ga", "2a", 0.2557, 0.4226, 0.5081], ["Ga", "2a", 0.38, 0.2469, 0.2457], ["Ga", "2a", 0.5134, 0.0813, 0.0045], ["Ge", "2a", 0.8699, 0.3191, 0.2174], ["Se", "2a", 0.0972, 0.0465, 0.1953], ["Se", "2a", 0.2155, 0.2486, 0.9241], ["Se", "2a", 0.3642, 0.4154, 0.6967], ["Se", "2a", 0.4953, 0.2623, 0.4432], ["Se", "2a", 0.6185, 0.0487, 0.1997], ["Se", "2a", 0.7314, 0.2763, 0.9518], ["Se", "2a", 0.958, 0.2637, 0.4303]], "relaxed_in": "r²SCAN+rVV10", "starting_structure": "a guess, made by putting other elements into another crystal's structure, and relaxing or resizing it with learned potentials"}, "values": {"mean_charges_e": {"Ga": 1.06, "Ge": 0.73, "Se": -0.71}, "mean_basin_volumes_Å3": {"Ga": 14.4, "Ge": 26.7, "Se": 32.3}}, "ground_state": {"method": "r²SCAN+rVV10", "program": "our DFT code", "energy_above_hull_meV_per_atom": 15, "magnetic_order": "none"}, "run_times": {"this_property": ["Our DFT code, r²SCAN+rVV10 single point with Bader charges (24 atoms, 72 k-points): 55 s on 16 vCPUs (AMD EPYC)."]}}